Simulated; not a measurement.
{"series": "Selective deposition: each precursor on a layer of hexyne [3-hexyne] on hydroxylated monoclinic ZrO₂(-111), with 4.5 bridging OH per nm²", "what_changes": "the precursor", "about": "These values are gathered from the members' own records, and the series may have further members that aren't given here. A pair of members is compared in the methods that have both. The methods disagree on it if two put it in opposite orders, each by more than any stated margin, and it's otherwise too close to tell if one is within that margin. Signs are counted likewise. A percentage is null where the mean size is within the margin. Agreement between methods doesn't show that they're right.", "quantities": [{"quantity": "the whole precursor's adsorption energy on the full layer, in eV", "methods_and_checks": ["Plane-wave PAW DFT on slabs in the DFT code. Learned potentials proposed the structures, r²SCAN+rVV10 converged them, and any other method is a single point on those. Energies have no zero-point terms. Each member has the fastest of its searched reactions, by transition-state theory at 250 °C and 10 Pa, so the sort can change along the series. A product can fall back until its by-product leaves, or until a further step uses it up, which is assumed to take a second. An H atom that splits off an arriving molecule on a metal is assumed not to return. The layer is one packing in a small periodic cell, on an ideal slab, and a missing molecule repeats in every cell. A real layer has a range of gaps, and boundaries and dirt, and can spread aside to make room. A co-reactant can also change it, as by hydrolysing a silane's remaining ligands. So these numbers don't say whether a real film grows. No barrier in a layer has been checked against a measurement. Forty cases on layers were searched again, from another seed and with twice the effort. In r²SCAN+rVV10, 76 bound states moved by 0.06 eV on average (5% of the binding), and three were lower by 0.2 to 0.9 eV. 126 reactions' tops moved by 0.15 eV (13% of their mean distance from the gas's level): 12 were lower by 0.2 to 1.3 eV, and 14 higher by 0.2 to 1.0. So the fastest rate at 250 °C moved over a hundredfold on 17 of 75 faces. Both searches share their potentials and their rules for sites, and can miss the same path. These are calculated steps on ideal slabs, and no forecast of whether or where a film grows, even where the methods agree. A rule that we built on such steps called 22 of 50 published cases of selective deposition rightly (44%), where always saying “no selectivity” gets 25."], "members": [{"member": "Ru(tmm)(CO)₃ [tricarbonyl(trimethylenemethane)ruthenium]", "r²SCAN+rVV10": -0.47, "rev-vdW-DF2": -0.37, "optB88-vdW": -0.62, "HSE06-D3(BJ)": -0.43, "ωB97M-V": -0.52}]}, {"quantity": "the energy of the fastest reaction's top on the full layer, from the reactants, in eV", "methods_and_checks": ["Plane-wave PAW DFT on slabs in the DFT code. Learned potentials proposed the structures, r²SCAN+rVV10 converged them, and any other method is a single point on those. Energies have no zero-point terms. Each member has the fastest of its searched reactions, by transition-state theory at 250 °C and 10 Pa, so the sort can change along the series. A product can fall back until its by-product leaves, or until a further step uses it up, which is assumed to take a second. An H atom that splits off an arriving molecule on a metal is assumed not to return. The layer is one packing in a small periodic cell, on an ideal slab, and a missing molecule repeats in every cell. A real layer has a range of gaps, and boundaries and dirt, and can spread aside to make room. A co-reactant can also change it, as by hydrolysing a silane's remaining ligands. So these numbers don't say whether a real film grows. No barrier in a layer has been checked against a measurement. Forty cases on layers were searched again, from another seed and with twice the effort. In r²SCAN+rVV10, 76 bound states moved by 0.06 eV on average (5% of the binding), and three were lower by 0.2 to 0.9 eV. 126 reactions' tops moved by 0.15 eV (13% of their mean distance from the gas's level): 12 were lower by 0.2 to 1.3 eV, and 14 higher by 0.2 to 1.0. So the fastest rate at 250 °C moved over a hundredfold on 17 of 75 faces. Both searches share their potentials and their rules for sites, and can miss the same path. These are calculated steps on ideal slabs, and no forecast of whether or where a film grows, even where the methods agree. A rule that we built on such steps called 22 of 50 published cases of selective deposition rightly (44%), where always saying “no selectivity” gets 25."], "members": [{"member": "Ru(tmm)(CO)₃ [tricarbonyl(trimethylenemethane)ruthenium]", "note": "O–H* + Ru(tmm)(CO)₃ → O–Ru(CO)₃(tmm·H)*. Somewhere on its path inhibitors have moved across the face, with no barrier calculated for that. Somewhere on its path other bonds changed too, or an inhibitor was pushed up.", "r²SCAN+rVV10": 3.02, "rev-vdW-DF2": 3.22, "optB88-vdW": 2.89, "HSE06-D3(BJ)": 3.2, "ωB97M-V": 3.35}]}, {"quantity": "the whole precursor's adsorption energy on the layer with one molecule missing, in eV", "methods_and_checks": ["Plane-wave PAW DFT on slabs in the DFT code. Learned potentials proposed the structures, r²SCAN+rVV10 converged them, and any other method is a single point on those. Energies have no zero-point terms. Each member has the fastest of its searched reactions, by transition-state theory at 250 °C and 10 Pa, so the sort can change along the series. A product can fall back until its by-product leaves, or until a further step uses it up, which is assumed to take a second. An H atom that splits off an arriving molecule on a metal is assumed not to return. The layer is one packing in a small periodic cell, on an ideal slab, and a missing molecule repeats in every cell. A real layer has a range of gaps, and boundaries and dirt, and can spread aside to make room. A co-reactant can also change it, as by hydrolysing a silane's remaining ligands. So these numbers don't say whether a real film grows. No barrier in a layer has been checked against a measurement. Forty cases on layers were searched again, from another seed and with twice the effort. In r²SCAN+rVV10, 76 bound states moved by 0.06 eV on average (5% of the binding), and three were lower by 0.2 to 0.9 eV. 126 reactions' tops moved by 0.15 eV (13% of their mean distance from the gas's level): 12 were lower by 0.2 to 1.3 eV, and 14 higher by 0.2 to 1.0. So the fastest rate at 250 °C moved over a hundredfold on 17 of 75 faces. Both searches share their potentials and their rules for sites, and can miss the same path. These are calculated steps on ideal slabs, and no forecast of whether or where a film grows, even where the methods agree. A rule that we built on such steps called 22 of 50 published cases of selective deposition rightly (44%), where always saying “no selectivity” gets 25."], "members": [{"member": "Ru(tmm)(CO)₃ [tricarbonyl(trimethylenemethane)ruthenium]", "r²SCAN+rVV10": -0.67, "rev-vdW-DF2": -0.38, "optB88-vdW": -0.76, "HSE06-D3(BJ)": -0.57}]}, {"quantity": "the energy of the fastest reaction's top on the layer with one molecule missing, from the reactants, in eV", "methods_and_checks": ["Plane-wave PAW DFT on slabs in the DFT code. Learned potentials proposed the structures, r²SCAN+rVV10 converged them, and any other method is a single point on those. Energies have no zero-point terms. Each member has the fastest of its searched reactions, by transition-state theory at 250 °C and 10 Pa, so the sort can change along the series. A product can fall back until its by-product leaves, or until a further step uses it up, which is assumed to take a second. An H atom that splits off an arriving molecule on a metal is assumed not to return. The layer is one packing in a small periodic cell, on an ideal slab, and a missing molecule repeats in every cell. A real layer has a range of gaps, and boundaries and dirt, and can spread aside to make room. A co-reactant can also change it, as by hydrolysing a silane's remaining ligands. So these numbers don't say whether a real film grows. No barrier in a layer has been checked against a measurement. Forty cases on layers were searched again, from another seed and with twice the effort. In r²SCAN+rVV10, 76 bound states moved by 0.06 eV on average (5% of the binding), and three were lower by 0.2 to 0.9 eV. 126 reactions' tops moved by 0.15 eV (13% of their mean distance from the gas's level): 12 were lower by 0.2 to 1.3 eV, and 14 higher by 0.2 to 1.0. So the fastest rate at 250 °C moved over a hundredfold on 17 of 75 faces. Both searches share their potentials and their rules for sites, and can miss the same path. These are calculated steps on ideal slabs, and no forecast of whether or where a film grows, even where the methods agree. A rule that we built on such steps called 22 of 50 published cases of selective deposition rightly (44%), where always saying “no selectivity” gets 25."], "members": [{"member": "Ru(tmm)(CO)₃ [tricarbonyl(trimethylenemethane)ruthenium]", "note": "O–H* + Ru(tmm)(CO)₃ → O–Ru(CO)₃(tmm·H)*. Somewhere on its path other bonds changed too, or an inhibitor was pushed up.", "r²SCAN+rVV10": 0.82, "rev-vdW-DF2": 1.0, "optB88-vdW": 0.59, "HSE06-D3(BJ)": 0.86}]}]}